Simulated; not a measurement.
{"material": "I-42d CuGaSe₂(101) on R-3m Th₃N₄(0001)", "family": "junctions of semiconductors and insulators", "design": {"substrate": "Th3N4", "film": "CuGaSe2", "fit": 1}, "method": "One abrupt interface between two stoichiometric slabs in vacuum, at 0 K, with the film strained to the substrate. Indices are on the axes of each space group's standard setting. Each crystal was relaxed beforehand in r²SCAN+rVV10 in VASP. The learned potential PET-MAD ranked its faces and endings, and with D3 chose the arrangement, and but for magnetic metals and some other magnets set the film's thinning and inner displacements and each slab's far face, which DFT holds as they are. r²SCAN+rVV10 in our DFT code (PAW, 480 eV, dipole correction) relaxed up to 6 Å on each side of the interface, and the same atoms of each slab alone, for up to three pairs of endings. The values are those of the pair with the highest work of separation less the cost of its two cuts, which is the potential's less what the bare slabs gain in DFT. Band edges are those of the unstrained bulk crystals in HSE06, plus any spin–orbit shift from r²SCAN in VASP, lined up by the atoms' potentials in each slab's middle, and followed to the interface along any field there.", "check_against_measurements": {"summary": "The valence offsets were compared with published measurements on 103 pairs, whatever face was measured, and the conduction offsets on 40, many of them derived from measured gaps. They were 0.91 and 0.93 eV off (root mean square). Half of the valence offsets were within 0.38 eV, but 19 missed by over 1 eV, and the worst by 3.9 eV. Sorted afterwards, those with a face that is said to be made neutral by a partly filled plane, or with a warning of a field, did no better than predicting no change, and those with a gap of over 6 eV were about 1.2 eV off. The work and the dipole are unchecked. About a fifth of the library was added after this comparison: most of its magnets, ordered alloys and semimetals, every crystal of over 24 atoms, and those with Pr, Nd or a noble gas.", "properties": {"valence offset": {"bar": "missed, with a mean error in a change of 0.92 eV, against a bar of 0.35 and 1.76 for predicting no change", "least_change_taken_as_resolved": "0.95 eV"}, "conduction offset": {"bar": "missed, with a mean error in a change of 0.70 eV, against a bar of 0.35 and 1.42 for predicting no change", "least_change_taken_as_resolved": "0.95 eV"}}}, "known_limit": "Our DFT code often warns that a k-mesh, which is shifted off Γ, lacks the crystal's symmetry. For 107 bulk crystals with that warning, the HSE06 gaps were within 0.1 eV of VASP's. Its effect on the slabs is untested.", "warnings": ["Nothing tests how far the two crystals would react in time, or whether this interface could be grown. Other faces, endings or oxygen contents can give very different values."], "caution": "Some of these results are doubtful; see the notes after them.", "substrate": {"formula": "Th3N4", "space_group": "R-3m", "lattice_lengths_A": [3.872, 3.872, 27.299], "face": "(0001)", "cells_in_the_ending": 1, "outer_planes_before_relaxing": "N, Th at 0.6 Å, N at 2.4 Å", "on_the_relaxed_bare_face": "each element's outermost atom lies at a depth of 0.0 Å for N and 0.5 Å for Th", "hse06_gap_eV": 2.23, "r2scan_rvv10_gap_without_spin_orbit_coupling_eV": 1.74, "spin_orbit_coupling_included": true, "bare_ionisation_energy_eV": 4.83, "bare_electron_affinity_eV": 2.59}, "film": {"formula": "CuGaSe2", "space_group": "I-42d", "lattice_lengths_A": [5.594, 5.594, 11.04], "face": "(101)", "cells_in_the_ending": 1, "outer_planes_before_relaxing": "Cu, Se at 0.6 Å, Cu at 1.2 Å, Se at 1.9 Å", "on_the_relaxed_bare_face": "each element's outermost atom lies at a depth of 0.0 Å for Se, 0.6 Å for Cu and 2.1 Å for Ga", "note": "The lattice lengths are the unstrained crystal's, and the bare levels the strained film's.", "hse06_gap_eV": 1.36, "r2scan_rvv10_gap_without_spin_orbit_coupling_eV": 0.59, "spin_orbit_coupling_included": true, "bare_ionisation_energy_eV": 5.54, "bare_electron_affinity_eV": 4.18}, "fit": "3 cells of CuGaSe₂(101) on 8 of Th₃N₄(0001), with [11-1] along [10-10], in 103.9 Å² and 232 atoms; the film is strained by +1.3% and −1.3% in the plane and +0.0% along its normal", "values": {"valence_offset_eV": 0.08, "conduction_offset_eV": -0.79, "work_of_separation_J_per_m2": 0.95, "shortest_distance_across_A": 1.87, "interface_dipole_eV": 0.79, "alignment": "between types I and II, as the two valence edges are nearly level"}, "standard_errors": {}, "definitions": {"valence_offset_eV": "The film's valence edge less the substrate's.", "conduction_offset_eV": "The film's conduction edge less the substrate's.", "work_of_separation_J_per_m2": "The energy to part the interface into two relaxed slabs, with the film still strained.", "shortest_distance_across_A": "The shortest distance between an atom of the substrate and one of the film.", "interface_dipole_eV": "How far joining raises the film's levels against the substrate's, from where a common vacuum level puts them."}, "search": ["the learned potential PET-MAD, with D3's dispersion, relaxed 32 placings of 2 pairs of endings, and has a work of separation of 1.13 J/m² for this one", "Th₃N₄ ends, before relaxing and in one cell of its face, in N, Th at 0.6 Å, N at 2.4 Å", "CuGaSe₂ ends, before relaxing and in one cell of its face, in Cu, Se at 0.6 Å, Cu at 1.2 Å, Se at 1.9 Å"], "other_endings": ["in the same DFT with CuGaSe₂ ending in Se, Ga at 0.6 Å, Se at 1.3 Å, Ga at 1.9 Å, which ranks 0.19 J/m² behind: valence offset −0.03 eV, conduction offset −0.90 eV, dipole +0.77 eV and work of separation 0.76 J/m², with a bare ionisation energy of 5.63 eV for CuGaSe₂ and Ga–N nearest across (its joined cell's furthest atom, of N, moved 1.34 Å; less sure, for a rearranged joined cell)"], "bonding": "shortest distance across 1.87 Å (Cu–N, the film's atom first); contacts within 1.17 times their covalent radii and 0.7 Å of both atoms' shortest: Cu–N 4.8 per nm² at 1.87–1.96 Å, Se–Th 6.7 per nm² at 3.19–3.48 Å, Cu–Th 1.0 per nm² at 3.79 Å", "structure": {"cell_A": [[0.0, 6.707, 0.0], [-15.488, 0.0, 0.0], [0.0, 0.0, 56.0]], "symbols": "N Th N Th N Th N N Th N Th N Th N N Th N Th N Th N N Th N Th N Th N N Th N Th N Th N N Th N Th N Th N N Th N Th N Th N N Th N Th N Th N N Th N Th N Th N N Th N Th N Th N N Th N Th N Th N N Th N Th N Th N N Th N Th N Th N N Th N Th N Th N N Th N Th N Th N N Th N Th N Th N Se Ga Se Ga Se Cu Se Cu Se Ga Se Ga Se Cu Se Cu Se Ga Se Ga Se Cu Se Cu Se Ga Se Ga Se Cu Se Cu Se Ga Se Ga Se Cu Se Cu Se Ga Se Ga Se Cu Se Cu Se Ga Se Ga Se Cu Se Cu Se Ga Se Ga Se Cu Se Cu Se Ga Se Ga Se Cu Se Cu Se Ga Se Ga Se Cu Se Cu Se Ga Se Ga Se Cu Se Cu Se Ga Se Ga Se Cu Se Cu Se Ga Se Ga Se Cu Se Cu Se Ga Se Ga Se Cu Se Cu Se Ga Se Ga Se Cu Se Cu", "substrate_atoms": 112, "positions_from_the_learned_potential_A": [[-9.7, 1.1, 7.04], [-11.63, 2.22, 7.61], [-9.67, 3.35, 9.43], [-9.69, 1.11, 10.64], [-11.62, 2.24, 11.83], [-9.68, 3.35, 13.67], [-9.68, 1.12, 14.25], [-9.68, 3.35, 16.12], [-9.68, 1.12, 16.7], [-11.62, 2.24, 18.54], [-11.67, 0.09, 19.8], [-9.36, 1.32, 21.01], [-11.54, 2.21, 22.76], [-11.63, 6.65, 22.2], [-11.63, 4.46, 7.04], [-13.57, 5.57, 7.61], [-11.61, 6.7, 9.43], [-11.63, 4.46, 10.64], [-13.55, 5.59, 11.83], [-11.62, 6.71, 13.67], [-11.62, 4.47, 14.25], [-11.62, 6.71, 16.12], [-11.62, 4.47, 16.7], [-13.55, 5.59, 18.54], [-13.56, 3.28, 19.64], [-11.67, 3.96, 21.17], [-13.51, 5.37, 22.6], [-13.54, 3.13, 23.47], [-5.82, 1.1, 7.04], [-7.76, 2.22, 7.61], [-5.8, 3.35, 9.43], [-5.82, 1.11, 10.64], [-7.74, 2.24, 11.83], [-5.81, 3.35, 13.67], [-5.81, 1.12, 14.25], [-5.81, 3.35, 16.12], [-5.81, 1.12, 16.7], [-7.74, 2.24, 18.54], [-7.79, 6.67, 19.68], [-5.94, 0.56, 21.1], [-7.74, 2.08, 22.63], [-7.8, 6.64, 23.62], [-7.76, 4.46, 7.04], [-9.7, 5.57, 7.61], [-7.74, 6.7, 9.43], [-7.76, 4.46, 10.64], [-9.68, 5.59, 11.83], [-7.74, 6.71, 13.67], [-7.74, 4.47, 14.25], [-7.74, 6.71, 16.12], [-7.74, 4.47, 16.7], [-9.68, 5.59, 18.54], [-9.7, 3.36, 19.71], [-8.18, 4.69, 21.03], [-9.65, 5.45, 22.76], [-9.59, 3.25, 23.46], [-1.95, 1.1, 7.04], [-3.89, 2.22, 7.61], [-1.93, 3.35, 9.43], [-1.95, 1.11, 10.64], [-3.87, 2.24, 11.83], [-1.94, 3.35, 13.67], [-1.94, 1.12, 14.25], [-1.94, 3.35, 16.12], [-1.94, 1.12, 16.7], [-3.87, 2.24, 18.54], [-3.86, 6.7, 19.79], [-2.25, 1.43, 21.14], [-3.83, 2.27, 22.76], [-3.97, 0.04, 23.39], [-3.89, 4.46, 7.04], [-5.82, 5.57, 7.61], [-3.87, 6.7, 9.43], [-3.89, 4.46, 10.64], [-5.81, 5.59, 11.83], [-3.87, 6.71, 13.67], [-3.87, 4.47, 14.25], [-3.87, 6.71, 16.12], [-3.87, 4.47, 16.7], [-5.81, 5.59, 18.54], [-5.83, 3.37, 19.68], [-3.37, 4.76, 21.06], [-5.85, 5.61, 22.78], [-5.76, 3.35, 21.92], [-13.57, 1.1, 7.04], [-0.02, 2.22, 7.61], [-13.55, 3.35, 9.43], [-13.57, 1.11, 10.64], [-15.49, 2.24, 11.83], [-13.55, 3.35, 13.67], [-13.55, 1.12, 14.25], [-13.55, 3.35, 16.12], [-13.55, 1.12, 16.7], [-0.0, 2.24, 18.54], [-15.4, 0.05, 19.84], [-13.56, 1.2, 20.62], [-0.09, 2.25, 22.79], [-15.4, 6.64, 22.34], [-0.02, 4.46, 7.04], [-1.95, 5.57, 7.61], [-15.48, 6.7, 9.43], [-0.01, 4.46, 10.64], [-1.94, 5.59, 11.83], [-0.0, 6.71, 13.67], [-15.49, 4.47, 14.25], [-0.0, 6.71, 16.12], [-0.0, 4.47, 16.7], [-1.94, 5.59, 18.54], [-1.9, 3.41, 19.74], [-15.37, 4.04, 21.1], [-1.99, 5.62, 22.84], [-2.02, 3.46, 23.6], [-13.16, 2.54, 48.96], [-9.6, 5.85, 47.76], [-9.51, 3.52, 47.96], [-11.58, 2.56, 47.18], [-11.19, 0.26, 46.4], [-13.31, 5.84, 45.99], [-12.65, 3.62, 45.26], [-14.69, 2.48, 44.66], [-9.05, 4.68, 44.03], [-11.11, 3.57, 43.4], [-0.27, 3.54, 42.76], [-12.68, 0.2, 42.15], [-12.16, 4.65, 41.5], [-14.22, 3.56, 40.92], [-8.57, 5.78, 40.27], [-10.61, 4.67, 39.66], [-15.27, 4.64, 39.04], [-12.17, 1.29, 38.41], [-11.65, 5.73, 37.77], [-13.73, 4.63, 37.16], [-13.21, 2.37, 36.51], [-10.11, 5.75, 35.93], [-9.62, 3.49, 35.28], [-11.67, 2.38, 34.67], [-11.16, 0.12, 34.05], [-13.22, 5.71, 33.42], [-12.71, 3.44, 32.78], [-14.79, 2.34, 32.17], [-9.11, 4.55, 31.52], [-11.17, 3.46, 30.94], [-0.35, 3.45, 30.29], [-12.71, 0.11, 29.71], [-12.25, 4.55, 29.12], [-14.27, 3.37, 28.5], [-8.67, 5.72, 27.63], [-10.84, 4.65, 27.19], [-15.47, 4.34, 26.67], [-7.93, 6.16, 25.42], [-11.8, 5.68, 25.24], [-13.82, 3.77, 25.2], [-2.83, 4.78, 48.96], [-14.77, 1.38, 47.76], [-14.67, 5.75, 47.96], [-1.26, 4.8, 47.18], [-0.86, 2.5, 46.4], [-2.98, 1.37, 45.99], [-2.33, 5.85, 45.26], [-4.36, 4.72, 44.66], [-14.22, 0.21, 44.03], [-0.79, 5.81, 43.4], [-5.44, 5.77, 42.76], [-2.35, 2.44, 42.15], [-1.83, 0.18, 41.5], [-3.89, 5.8, 40.92], [-13.73, 1.31, 40.27], [-0.29, 0.2, 39.66], [-4.94, 0.17, 39.04], [-1.84, 3.52, 38.41], [-1.33, 1.26, 37.77], [-3.41, 0.16, 37.16], [-2.89, 4.6, 36.51], [-15.28, 1.28, 35.93], [-14.78, 5.73, 35.28], [-1.34, 4.62, 34.67], [-0.83, 2.36, 34.05], [-2.9, 1.24, 33.42], [-2.38, 5.68, 32.78], [-4.46, 4.58, 32.17], [-14.27, 0.08, 31.52], [-0.84, 5.7, 30.94], [-5.51, 5.68, 30.29], [-2.42, 2.37, 29.63], [-1.91, 0.07, 29.1], [-3.94, 5.62, 28.43], [-13.75, 1.13, 27.81], [-0.33, 6.66, 27.28], [-5.31, 6.65, 26.74], [-12.05, 1.12, 26.19], [-1.32, 0.87, 25.36], [-3.59, 0.18, 25.26], [-7.99, 0.31, 48.96], [-4.44, 3.62, 47.76], [-4.35, 1.28, 47.96], [-6.42, 0.33, 47.18], [-6.03, 4.73, 46.4], [-8.14, 3.61, 45.99], [-7.49, 1.38, 45.26], [-9.52, 0.24, 44.66], [-3.89, 2.45, 44.03], [-5.95, 1.34, 43.4], [-10.6, 1.3, 42.76], [-7.52, 4.68, 42.15], [-7.0, 2.41, 41.5], [-9.06, 1.32, 40.92], [-3.4, 3.54, 40.27], [-5.45, 2.43, 39.66], [-10.1, 2.41, 39.04], [-7.01, 5.76, 38.41], [-6.49, 3.49, 37.77], [-8.57, 2.39, 37.16], [-8.05, 0.13, 36.51], [-4.95, 3.51, 35.93], [-4.46, 1.26, 35.28], [-6.5, 0.15, 34.67], [-6.0, 4.59, 34.05], [-8.06, 3.47, 33.42], [-7.54, 1.21, 32.78], [-9.63, 0.11, 32.17], [-3.94, 2.32, 31.52], [-6.0, 1.23, 30.94], [-10.68, 1.21, 30.29], [-7.61, 4.68, 29.61], [-7.04, 2.41, 29.08], [-9.09, 1.27, 28.47], [-3.36, 3.38, 27.65], [-5.49, 2.3, 27.21], [-10.13, 2.41, 26.58], [-2.14, 3.31, 25.52], [-6.17, 3.3, 25.13], [-8.55, 3.5, 25.09]], "relaxed_positions_A": [[-9.7, 1.1, 7.04], [-11.63, 2.22, 7.61], [-9.67, 3.35, 9.43], [-9.69, 1.11, 10.64], [-11.62, 2.24, 11.83], [-9.68, 3.35, 13.67], [-9.68, 1.12, 14.25], [-9.68, 3.35, 16.12], [-9.68, 1.12, 16.7], [-11.62, 2.24, 18.54], [-11.65, 0.06, 19.81], [-9.41, 1.3, 21.02], [-11.53, 2.28, 22.74], [-11.62, 6.74, 22.38], [-11.63, 4.46, 7.04], [-13.57, 5.57, 7.61], [-11.61, 6.7, 9.43], [-11.63, 4.46, 10.64], [-13.55, 5.59, 11.83], [-11.62, 6.71, 13.67], [-11.62, 4.47, 14.25], [-11.62, 6.71, 16.12], [-11.62, 4.47, 16.7], [-13.55, 5.59, 18.54], [-13.56, 3.28, 19.67], [-11.67, 4.14, 21.11], [-13.51, 5.46, 22.61], [-13.56, 3.18, 23.46], [-5.82, 1.1, 7.04], [-7.76, 2.22, 7.61], [-5.8, 3.35, 9.43], [-5.82, 1.11, 10.64], [-7.74, 2.24, 11.83], [-5.81, 3.35, 13.67], [-5.81, 1.12, 14.25], [-5.81, 3.35, 16.12], [-5.81, 1.12, 16.7], [-7.74, 2.24, 18.54], [-7.77, 6.68, 19.68], [-5.91, 0.66, 21.09], [-7.74, 2.12, 22.64], [-7.8, 6.68, 23.67], [-7.76, 4.46, 7.04], [-9.7, 5.57, 7.61], [-7.74, 6.7, 9.43], [-7.76, 4.46, 10.64], [-9.68, 5.59, 11.83], [-7.74, 6.71, 13.67], [-7.74, 4.47, 14.25], [-7.74, 6.71, 16.12], [-7.74, 4.47, 16.7], [-9.68, 5.59, 18.54], [-9.68, 3.37, 19.7], [-8.11, 4.67, 21.02], [-9.66, 5.52, 22.75], [-9.59, 3.3, 23.5], [-1.95, 1.1, 7.04], [-3.89, 2.22, 7.61], [-1.93, 3.35, 9.43], [-1.95, 1.11, 10.64], [-3.87, 2.24, 11.83], [-1.94, 3.35, 13.67], [-1.94, 1.12, 14.25], [-1.94, 3.35, 16.12], [-1.94, 1.12, 16.7], [-3.87, 2.24, 18.54], [-3.87, 6.7, 19.76], [-2.19, 1.34, 21.12], [-3.85, 2.27, 22.75], [-3.95, 0.03, 23.35], [-3.89, 4.46, 7.04], [-5.82, 5.57, 7.61], [-3.87, 6.7, 9.43], [-3.89, 4.46, 10.64], [-5.81, 5.59, 11.83], [-3.87, 6.71, 13.67], [-3.87, 4.47, 14.25], [-3.87, 6.71, 16.12], [-3.87, 4.47, 16.7], [-5.81, 5.59, 18.54], [-5.79, 3.39, 19.76], [-3.52, 4.66, 21.0], [-5.86, 5.62, 22.79], [-5.8, 3.36, 22.03], [-13.57, 1.1, 7.04], [-0.02, 2.22, 7.61], [-13.55, 3.35, 9.43], [-13.57, 1.11, 10.64], [-15.49, 2.24, 11.83], [-13.55, 3.35, 13.67], [-13.55, 1.12, 14.25], [-13.55, 3.35, 16.12], [-13.55, 1.12, 16.7], [0.0, 2.24, 18.54], [-15.42, 0.04, 19.82], [-13.55, 1.16, 20.65], [-0.09, 2.28, 22.81], [-15.39, 6.7, 22.5], [-0.02, 4.46, 7.04], [-1.95, 5.57, 7.61], [-15.48, 6.7, 9.43], [-0.01, 4.46, 10.64], [-1.94, 5.59, 11.83], [0.0, 6.71, 13.67], [-15.49, 4.47, 14.25], [0.0, 6.71, 16.12], [0.0, 4.47, 16.7], [-1.94, 5.59, 18.54], [-1.92, 3.39, 19.71], [-15.44, 4.18, 21.06], [-1.98, 5.64, 22.76], [-2.02, 3.49, 23.58], [-13.17, 2.49, 48.98], [-9.61, 5.81, 47.78], [-9.52, 3.47, 47.98], [-11.59, 2.52, 47.2], [-11.2, 0.21, 46.43], [-13.32, 5.8, 46.01], [-12.66, 3.57, 45.28], [-14.7, 2.43, 44.69], [-9.06, 4.64, 44.05], [-11.12, 3.52, 43.42], [-0.28, 3.49, 42.79], [-12.69, 0.16, 42.17], [-12.17, 4.6, 41.52], [-14.23, 3.51, 40.94], [-8.58, 5.73, 40.29], [-10.62, 4.62, 39.68], [-15.28, 4.6, 39.07], [-12.18, 1.24, 38.43], [-11.66, 5.68, 37.8], [-13.74, 4.58, 37.18], [-13.22, 2.32, 36.53], [-10.12, 5.7, 35.95], [-9.63, 3.45, 35.3], [-11.68, 2.34, 34.69], [-11.17, 0.08, 34.08], [-13.23, 5.66, 33.44], [-12.72, 3.4, 32.81], [-14.8, 2.3, 32.19], [-9.12, 4.51, 31.54], [-11.18, 3.42, 30.96], [-0.36, 3.4, 30.31], [-12.73, 0.08, 29.72], [-12.26, 4.51, 29.16], [-14.29, 3.36, 28.49], [-8.66, 5.65, 27.67], [-10.83, 4.58, 27.24], [-15.47, 4.32, 26.64], [-7.93, 6.14, 25.46], [-11.76, 5.61, 25.3], [-13.71, 3.9, 25.2], [-2.84, 4.73, 48.98], [-14.78, 1.34, 47.78], [-14.68, 5.71, 47.98], [-1.27, 4.75, 47.2], [-0.87, 2.45, 46.43], [-2.99, 1.33, 46.01], [-2.34, 5.81, 45.28], [-4.37, 4.67, 44.69], [-14.22, 0.16, 44.05], [-0.8, 5.76, 43.42], [-5.44, 5.73, 42.79], [-2.36, 2.39, 42.17], [-1.84, 0.13, 41.52], [-3.9, 5.75, 40.94], [-13.74, 1.26, 40.29], [-0.3, 0.15, 39.68], [-4.95, 0.12, 39.07], [-1.85, 3.48, 38.43], [-1.34, 1.21, 37.8], [-3.42, 0.11, 37.18], [-2.9, 4.55, 36.53], [-15.28, 1.23, 35.95], [-14.79, 5.68, 35.3], [-1.35, 4.57, 34.69], [-0.84, 2.31, 34.08], [-2.91, 1.19, 33.44], [-2.39, 5.63, 32.81], [-4.47, 4.53, 32.19], [-14.28, 0.04, 31.54], [-0.85, 5.65, 30.96], [-5.52, 5.64, 30.31], [-2.42, 2.33, 29.65], [-1.92, 0.03, 29.12], [-3.96, 5.59, 28.44], [-13.77, 1.1, 27.83], [-0.36, 6.64, 27.27], [-5.34, 6.61, 26.75], [-12.01, 1.03, 26.28], [-1.4, 0.9, 25.4], [-3.63, 0.14, 25.24], [-8.0, 0.26, 48.98], [-4.45, 3.57, 47.78], [-4.36, 1.24, 47.98], [-6.43, 0.28, 47.2], [-6.04, 4.68, 46.43], [-8.15, 3.56, 46.01], [-7.5, 1.33, 45.28], [-9.53, 0.2, 44.69], [-3.9, 2.4, 44.05], [-5.96, 1.29, 43.42], [-10.61, 1.26, 42.79], [-7.53, 4.63, 42.17], [-7.01, 2.37, 41.52], [-9.07, 1.28, 40.94], [-3.41, 3.5, 40.29], [-5.46, 2.38, 39.68], [-10.11, 2.36, 39.07], [-7.02, 5.71, 38.43], [-6.5, 3.44, 37.8], [-8.58, 2.35, 37.18], [-8.06, 0.08, 36.53], [-4.96, 3.47, 35.95], [-4.47, 1.21, 35.3], [-6.51, 0.1, 34.69], [-6.01, 4.55, 34.08], [-8.07, 3.43, 33.44], [-7.55, 1.16, 32.81], [-9.64, 0.06, 32.19], [-3.95, 2.27, 31.54], [-6.01, 1.18, 30.96], [-10.69, 1.16, 30.31], [-7.61, 4.62, 29.63], [-7.05, 2.35, 29.12], [-9.09, 1.21, 28.48], [-3.36, 3.35, 27.68], [-5.51, 2.27, 27.23], [-10.09, 2.36, 26.58], [-2.17, 3.32, 25.51], [-6.15, 3.27, 25.16], [-8.5, 3.6, 25.1]], "largest_force_eV_per_A": 0.055}, "notes_on_the_results": {"warnings": ["The joined cell has rearranged, moving an atom of N in Th₃N₄ by 1.3 Å and an atom of Cu in CuGaSe₂ by 1.4 Å, and another search could end elsewhere."]}, "run_times": ["structure search with the learned potential PET-MAD and D3 (232 atoms): 290 s on 16 vCPUs (Intel Xeon).", "r²SCAN+rVV10 potentials and edges of a bulk crystal in our DFT code, 2 runs (7 to 8 atoms): 6 to 7 s each on 16 vCPUs (AMD EPYC).", "HSE06 band edges of a bulk crystal in our DFT code, 2 runs (7 to 8 atoms): 7 to 14 s each on 16 vCPUs (AMD EPYC).", "r²SCAN+rVV10 relaxation of a slab in our DFT code, 3 runs (232 atoms): 1,915 to 3,889 s each on 60 vCPUs (Intel Xeon).", "r²SCAN+rVV10 single point of a slab in our DFT code, 2 runs (232 atoms): 379 to 638 s each on 60 vCPUs (Intel Xeon).", "r²SCAN+rVV10 relaxation of a slab in our DFT code, 3 runs (112 to 120 atoms): 316 to 1,422 s each on 16 vCPUs (Intel Xeon).", "r²SCAN+rVV10 single point of a slab in our DFT code, 3 runs (112 to 120 atoms): 119 to 311 s each on 16 vCPUs (Intel Xeon)."]}